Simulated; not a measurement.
{"formula": "SrTeS3", "space_group": "P2_12_12_1", "property": "effective masses", "method": {"name": "r²SCAN+rVV10 without spin–orbit coupling or phonons, as the bare bands' conductivity masses, averaged over each edge's carriers at 300 K", "program": "The DFT code and BoltzTraP2 26.3.1", "known_error": "In our tests against HSE06 with spin–orbit coupling, r²SCAN's mean masses were 8% off for the electrons of 12 semiconductors and 13% off for the holes of nine, which were mostly too light."}, "notes": ["A carrier's mass is the harmonic mean over directions.", "The distance to the next band is the least at one k-point, among the states within 0.1 eV of the edge.", "Spin–orbit coupling on its heavy atoms can change the masses markedly.", "Coordinates of k are in the reciprocal axes of the conventional cell.", "The remaining notes are on the crystal's structure and ground state.", "The gap in r²SCAN+rVV10 is typically 20 to 30% too narrow, by our tests."], "caution": "The crystal's structure or ground state is in some doubt; see the notes after the results.", "values": {"electron_mass_mₑ": 0.99, "electron_masses_by_direction_mₑ": {"along a": 0.42, "along c": 2.1, "along b": 4.9}, "electron_density_of_states_mass_mₑ": 2.1, "effective_density_of_conduction_states_at_300_K_per_cm3": 7.8e+19, "conduction_bottom_at": "Γ", "distance_to_the_next_conduction_band_eV": 0.0, "hole_mass_mₑ": 0.91, "hole_masses_by_direction_mₑ": {"along a": 0.68, "along c": 0.84, "along b": 1.6}, "hole_density_of_states_mass_mₑ": 1.4, "effective_density_of_valence_states_at_300_K_per_cm3": 4.3e+19, "valence_top_at": "near k = (0.31, 0, 0)", "distance_to_the_next_valence_band_eV": 0.22}, "structure": {"cell": {"a": 4.271, "b": 8.147, "c": 14.368}, "sites": [["Sr", "4a", 0.0148, 0.1566, 0.1652], ["Te", "4a", 0.1091, 0.4051, 0.5741], ["S", "4a", 0.0094, 0.7787, 0.1377], ["S", "4a", 0.0178, 0.56, 0.7137], ["S", "4a", 0.0402, 0.4037, 1.0001]], "relaxed_in": "r²SCAN+rVV10", "starting_structure": "a guess, made by putting other elements into another crystal's structure, and relaxing or resizing it with learned potentials"}, "ground_state": {"method": "r²SCAN+rVV10", "program": "dft", "energy_above_hull_meV_per_atom": 0, "magnetic_order": "none"}, "notes_on_the_results": {"notes": ["The remaining notes are on the crystal's structure and ground state.", "Only estimates put some other structures of this formula higher, so one may still be lower. They rest partly on a stored DFT result in the DFT code's r²SCAN, shifted by a fit to the scale of the DFT code's r²SCAN+rVV10, and partly on a structure that a learned potential relaxed, and DFT didn't."]}, "run_times": {"this_property": ["r²SCAN+rVV10 single point with band energies, 6 runs (20 atoms, 24 k-points): from 14 s (bands at 32 k-points) to 60 s (bands at 320 k-points) on 16 vCPUs (AMD EPYC), summing to 4.0 min.", "r²SCAN+rVV10 single point with band energies (20 atoms, 24 k-points, bands at 1 k-point): 20 s on 4 vCPUs (AMD EPYC).", "BoltzTraP2, band interpolation and Boltzmann transport (20 atoms, 8 bands, 671 irreducible k-points): 12 s on 4 vCPUs (AMD EPYC).", "Together these used 67 vCPU-minutes."]}}